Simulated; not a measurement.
{"material": "Pm-3m PdCu₃(110) on F-43m HfPdSn(110)", "family": "metals on semiconductors and insulators", "design": {"substrate": "HfPdSn", "film": "PdCu3", "fit": 1}, "method": "One abrupt interface between two stoichiometric slabs in vacuum, at 0 K, with the film strained to the substrate. Indices are on the axes of each space group's standard setting. Each crystal was relaxed beforehand in r²SCAN+rVV10 in VASP. The learned potential PET-MAD ranked its faces and endings, and with D3 chose the arrangement, and but for magnetic metals and some other magnets set the film's thinning and inner displacements and each slab's far face, which DFT holds as they are. r²SCAN+rVV10 in our DFT code (PAW, 480 eV, dipole correction) relaxed up to 6 Å on each side of the interface, and the same atoms of each slab alone, for up to three pairs of endings. The values are those of the pair with the highest work of separation less the cost of its two cuts, which is the potential's less what the bare slabs gain in DFT. Band edges are those of the unstrained bulk crystals in HSE06, plus any spin–orbit shift from r²SCAN in VASP, lined up by the atoms' potentials in each slab's middle, and followed to the interface along any field there.", "check_against_measurements": {"summary": "The barriers were compared with published measurements on 249 pairs, whatever face was measured and with a pair's two barriers related by its measured gap, and were 0.45 eV off for electrons and 0.53 for holes (root mean square), with the largest misses on wide gaps. Their differences between two substrates under one metal beat predicting none, though for electrons only narrowly without the gaps of over 5 eV, but those between two metals on one substrate didn't: they were 0.44 eV off against 0.38, though 70% of those measured at 0.2 eV or more had the right sign. The works were compared with those of 62 pairs, mostly from liquid drops on ceramics or glass and then raised by 28% (the median by which the solid metals' calculated surface energies exceed their liquids' measured surface tensions), and were 0.76 J/m² too high on average, most of all on nitrides, SiC and diamond, and their differences were worse than predicting none (1.04 against 0.54 J/m²). The dipole is unchecked. Where two metals' barriers were calculated to differ by 0.65 eV or more, the measured difference was typically a third of that, so a ranking of metals is the calculation's, and may not hold in real contacts. The 25 electron barriers that were calculated at 0.6 eV or less, with 1.5 eV or more for holes, were 0.5 eV too low on average. About a fifth of the library was added after this comparison: most of its magnets, ordered alloys and semimetals, every crystal of over 24 atoms, and those with Pr, Nd or a noble gas. Eleven electron barriers with those metals, seven of them Cr's, were then 0.77 eV off, or 0.43 without Cr on BN, which was 2.2 eV too low. Three more were stopped unfinished.", "properties": {"electron barrier": {"bar": "missed, with an error in a change of substrate of 0.63 eV, against a bar of 0.40 and 1.31 for predicting no change", "least_change_taken_as_resolved": "0.65 eV"}, "hole barrier": {"bar": "missed, with an error in a change of substrate of 0.80 eV, against a bar of 0.40 and 1.71 for predicting no change", "least_change_taken_as_resolved": "0.8 eV"}}, "failed": {"a barrier's change between two metals on one substrate": "an error of 0.44 eV, against a bar of 0.40 and 0.38 for predicting no change", "work of separation": "an error in a change of 1.04 J/m², against a bar of 0.45 and 0.54 for predicting no change"}}, "known_limit": "Against measurements of liquid metals on crystals with a gap, this method's works of separation did worse than predicting no change. They are those of ideal, clean faces, and can be many times the measured ones, above all on diamond, SiC and nitrides. Our DFT code often warns that a k-mesh, which is shifted off Γ, lacks the crystal's symmetry. For 107 bulk crystals with that warning, the HSE06 gaps were within 0.1 eV of VASP's. Its effect on the slabs is untested.", "warnings": ["Nothing tests how far the two crystals would react in time, or whether this interface could be grown. Other faces, endings or oxygen contents can give very different values."], "caution": "Some of these results are doubtful; see the notes after them.", "substrate": {"formula": "HfPdSn", "space_group": "F-43m", "lattice_lengths_A": [6.301, 6.301, 6.301], "face": "(110)", "cells_in_the_ending": 1, "outer_planes_before_relaxing": "HfPdSn, HfPdSn at 2.2 Å", "on_the_relaxed_bare_face": "each element's outermost atom lies at a depth of 0.0 Å for Sn, 0.3 Å for Pd and 0.3 Å for Hf", "hse06_gap_eV": 0.58, "r2scan_rvv10_gap_without_spin_orbit_coupling_eV": 0.48, "spin_orbit_coupling_included": true, "bare_ionisation_energy_eV": 4.67, "bare_electron_affinity_eV": 4.09}, "film": {"formula": "PdCu3", "space_group": "Pm-3m", "lattice_lengths_A": [3.665, 3.665, 3.665], "face": "(110)", "cells_in_the_ending": 1, "outer_planes_before_relaxing": "PdCu, Cu₂ at 1.3 Å, PdCu at 2.6 Å", "on_the_relaxed_bare_face": "each element's outermost atom lies at a depth of 0.0 Å for Pd and 0.1 Å for Cu", "note": "The lattice lengths are the unstrained crystal's, and the bare levels the strained film's.", "bare_work_function_eV": 4.41}, "fit": "3 cells of PdCu₃(110) on 2 of HfPdSn(110), with [1-11] along [001], in 56.1 Å² and 120 atoms; the film is strained by −0.8% and −0.8% in the plane and +0.9% along its normal", "values": {"electron_barrier_eV": 0.29, "hole_barrier_eV": 0.29, "work_of_separation_J_per_m2": 3.39, "shortest_distance_across_A": 2.56, "interface_dipole_eV": 0.02}, "standard_errors": {}, "definitions": {"electron_barrier_eV": "The substrate's conduction edge less the Fermi level.", "hole_barrier_eV": "The Fermi level less the substrate's valence edge.", "work_of_separation_J_per_m2": "The energy to part the interface into two relaxed slabs, with the film still strained.", "shortest_distance_across_A": "The shortest distance between an atom of the substrate and one of the film.", "interface_dipole_eV": "How far joining raises the film's levels against the substrate's, from where a common vacuum level puts them."}, "search": ["the learned potential PET-MAD, with D3's dispersion, relaxed 32 placings of 2 pairs of endings, and has a work of separation of 3.62 J/m² for this one", "HfPdSn ends, before relaxing and in one cell of its face, in HfPdSn, HfPdSn at 2.2 Å", "PdCu₃ ends, before relaxing and in one cell of its face, in PdCu, Cu₂ at 1.3 Å, PdCu at 2.6 Å"], "other_endings": ["in the same DFT with PdCu₃ ending in Cu₂, PdCu at 1.3 Å, Cu₂ at 2.6 Å, which ranks 0.20 J/m² behind: electron barrier 0.21 eV, hole barrier 0.37 eV, dipole +0.33 eV and work of separation 3.18 J/m², with a bare work function of 4.63 eV for PdCu₃ and Cu–Sn nearest across (its joined cell's furthest atom, of Sn, moved 0.28 Å; less sure, for states deep in a bare slab's gap)"], "bonding": "shortest distance across 2.56 Å (Cu–Sn, the film's atom first); contacts within 1.17 times their covalent radii and 0.7 Å of both atoms' shortest: Cu–Sn 3.6 per nm² at 2.56–2.58 Å, Pd–Sn 3.6 per nm² at 2.59–2.61 Å, Pd–Hf 7.1 per nm² at 2.63–2.91 Å, Cu–Pd 8.9 per nm² at 2.63–3.16 Å, Cu–Hf 10.7 per nm² at 2.68–2.97 Å, Pd–Pd 7.1 per nm² at 2.72–3.13 Å", "structure": {"cell_A": [[0.0, 6.301, 0.0], [-8.911, 0.0, 0.0], [0.0, 0.0, 48.0]], "symbols": "Hf Pd Sn Hf Pd Sn Hf Pd Sn Hf Pd Sn Hf Pd Sn Hf Pd Sn Hf Pd Sn Hf Pd Sn Hf Pd Sn Hf Pd Sn Hf Pd Sn Hf Pd Sn Hf Pd Sn Hf Pd Sn Hf Pd Sn Hf Pd Sn Hf Pd Sn Hf Pd Sn Hf Pd Sn Hf Pd Sn Cu Cu Pd Cu Cu Cu Pd Cu Cu Cu Pd Cu Cu Cu Pd Cu Cu Cu Pd Cu Cu Cu Pd Cu Cu Cu Pd Cu Cu Cu Pd Cu Cu Cu Pd Cu Cu Cu Pd Cu Cu Cu Pd Cu Cu Cu Pd Cu Cu Cu Pd Cu Cu Cu Pd Cu Cu Cu Pd Cu", "substrate_atoms": 60, "positions_from_the_learned_potential_A": [[-2.22, 3.12, 7.49], [-8.91, 1.55, 7.46], [-2.23, 6.2, 7.18], [-4.45, 0.0, 9.56], [-2.23, 4.73, 9.64], [-4.46, 3.16, 9.61], [-2.23, 3.15, 11.84], [-4.46, 1.58, 11.84], [-2.23, 0.0, 11.84], [-0.0, 0.0, 14.07], [-2.23, 4.73, 14.07], [-4.46, 3.15, 14.07], [-2.23, 3.15, 16.3], [-4.46, 1.58, 16.3], [-2.23, 0.0, 16.3], [-4.46, 0.0, 18.52], [-2.23, 4.73, 18.52], [-0.0, 3.15, 18.52], [-2.23, 3.15, 20.75], [-0.0, 1.58, 20.75], [-2.23, 0.0, 20.75], [-4.46, 6.3, 22.98], [-2.23, 4.73, 22.98], [-4.46, 3.15, 22.96], [-2.21, 3.13, 25.16], [-4.46, 1.54, 25.16], [-2.25, 6.28, 25.27], [-4.61, 0.3, 27.66], [-2.14, 4.74, 27.45], [-4.4, 3.38, 27.13], [-6.68, 3.12, 7.49], [-4.45, 1.55, 7.46], [-6.68, 6.2, 7.18], [-8.91, 0.0, 9.56], [-6.68, 4.73, 9.64], [-0.0, 3.16, 9.61], [-6.68, 3.15, 11.84], [0.0, 1.58, 11.84], [-6.68, 0.0, 11.84], [-4.46, 0.0, 14.07], [-6.68, 4.73, 14.07], [0.0, 3.15, 14.07], [-6.68, 3.15, 16.3], [0.0, 1.58, 16.3], [-6.68, 0.0, 16.3], [0.0, 0.0, 18.52], [-6.68, 4.73, 18.52], [-4.46, 3.15, 18.52], [-6.68, 3.15, 20.75], [-4.46, 1.58, 20.75], [-6.68, 0.0, 20.75], [-0.0, 6.29, 22.98], [-6.68, 4.74, 22.98], [-8.91, 3.15, 22.96], [-6.68, 3.15, 25.17], [-0.01, 1.53, 25.14], [-6.71, 6.29, 25.25], [-0.15, 0.24, 27.65], [-6.62, 4.83, 27.47], [-8.82, 3.25, 27.19], [-7.86, 2.43, 40.82], [-0.37, 0.42, 40.82], [-8.57, 4.57, 39.69], [-7.08, 0.37, 39.67], [-0.4, 0.37, 38.34], [-7.82, 2.47, 38.34], [-7.08, 0.37, 37.05], [-8.57, 4.57, 37.06], [-7.83, 2.47, 35.78], [-0.4, 0.37, 35.78], [-8.57, 4.57, 34.47], [-7.08, 0.37, 34.47], [-0.4, 0.38, 33.19], [-7.83, 2.46, 33.18], [-7.06, 0.35, 31.9], [-8.57, 4.57, 31.93], [-7.81, 2.43, 30.58], [-0.36, 0.41, 30.59], [-8.61, 4.59, 29.41], [-6.98, 0.3, 29.34], [-1.92, 4.53, 40.82], [-3.34, 2.52, 40.82], [-2.63, 0.37, 39.69], [-1.14, 2.47, 39.67], [-3.37, 2.47, 38.34], [-1.88, 4.57, 38.34], [-1.14, 2.47, 37.05], [-2.63, 0.37, 37.06], [-1.89, 4.57, 35.78], [-3.37, 2.47, 35.78], [-2.63, 0.37, 34.47], [-1.14, 2.47, 34.47], [-3.37, 2.47, 33.18], [-1.89, 4.57, 33.19], [-1.16, 2.48, 31.86], [-2.62, 0.37, 31.89], [-1.91, 4.58, 30.6], [-3.4, 2.45, 30.57], [-2.55, 0.38, 29.28], [-1.16, 2.46, 29.28], [-4.89, 0.33, 40.82], [-6.31, 4.62, 40.82], [-5.6, 2.47, 39.69], [-4.11, 4.57, 39.67], [-6.34, 4.57, 38.34], [-4.85, 0.37, 38.34], [-4.11, 4.57, 37.05], [-5.6, 2.47, 37.06], [-4.86, 0.37, 35.78], [-6.34, 4.57, 35.78], [-5.6, 2.47, 34.47], [-4.11, 4.57, 34.47], [-6.35, 4.56, 33.19], [-4.85, 0.37, 33.2], [-4.13, 4.57, 31.92], [-5.6, 2.46, 31.87], [-4.82, 0.37, 30.59], [-6.33, 4.53, 30.58], [-5.63, 2.4, 29.2], [-4.1, 4.57, 29.4]], "relaxed_positions_A": [[-2.22, 3.12, 7.49], [-8.91, 1.55, 7.46], [-2.23, 6.2, 7.18], [-4.45, 0.0, 9.56], [-2.23, 4.73, 9.64], [-4.46, 3.16, 9.61], [-2.23, 3.15, 11.84], [-4.46, 1.58, 11.84], [-2.23, 0.0, 11.84], [0.0, 0.0, 14.07], [-2.23, 4.73, 14.07], [-4.46, 3.15, 14.07], [-2.23, 3.15, 16.3], [-4.46, 1.58, 16.3], [-2.23, 0.0, 16.3], [-4.46, 0.0, 18.52], [-2.23, 4.73, 18.52], [0.0, 3.15, 18.52], [-2.23, 3.15, 20.75], [0.0, 1.58, 20.75], [-2.23, 0.0, 20.75], [-4.45, 6.29, 22.99], [-2.22, 4.73, 22.99], [-4.45, 3.15, 22.96], [-2.2, 3.12, 25.18], [-4.45, 1.55, 25.17], [-2.24, 6.28, 25.27], [-4.63, 0.32, 27.66], [-2.15, 4.75, 27.47], [-4.38, 3.38, 27.16], [-6.68, 3.12, 7.49], [-4.45, 1.55, 7.46], [-6.68, 6.2, 7.18], [-8.91, 0.0, 9.56], [-6.68, 4.73, 9.64], [0.0, 3.16, 9.61], [-6.68, 3.15, 11.84], [0.0, 1.58, 11.84], [-6.68, 0.0, 11.84], [-4.46, 0.0, 14.07], [-6.68, 4.73, 14.07], [0.0, 3.15, 14.07], [-6.68, 3.15, 16.3], [0.0, 1.58, 16.3], [-6.68, 0.0, 16.3], [0.0, 0.0, 18.52], [-6.68, 4.73, 18.52], [-4.46, 3.15, 18.52], [-6.68, 3.15, 20.75], [-4.46, 1.58, 20.75], [-6.68, 0.0, 20.75], [0.0, 6.29, 22.99], [-6.68, 4.73, 22.99], [-8.9, 3.15, 22.96], [-6.67, 3.13, 25.19], [0.0, 1.54, 25.16], [-6.69, 6.28, 25.25], [-0.17, 0.27, 27.67], [-6.62, 4.81, 27.49], [-8.83, 3.27, 27.21], [-7.86, 2.44, 40.88], [-0.38, 0.43, 40.88], [-8.58, 4.59, 39.76], [-7.09, 0.38, 39.74], [-0.41, 0.38, 38.4], [-7.83, 2.49, 38.4], [-7.09, 0.38, 37.12], [-8.58, 4.58, 37.13], [-7.83, 2.48, 35.84], [-0.41, 0.38, 35.84], [-8.58, 4.58, 34.53], [-7.09, 0.38, 34.53], [-0.41, 0.4, 33.23], [-7.84, 2.48, 33.22], [-7.07, 0.37, 31.93], [-8.59, 4.59, 31.97], [-7.82, 2.45, 30.62], [-0.38, 0.43, 30.63], [-8.62, 4.62, 29.43], [-6.99, 0.32, 29.36], [-1.92, 4.54, 40.88], [-3.35, 2.53, 40.88], [-2.64, 0.38, 39.76], [-1.15, 2.49, 39.74], [-3.38, 2.48, 38.4], [-1.89, 4.59, 38.4], [-1.15, 2.48, 37.12], [-2.63, 0.38, 37.13], [-1.89, 4.58, 35.84], [-3.38, 2.48, 35.84], [-2.64, 0.38, 34.53], [-1.15, 2.48, 34.53], [-3.38, 2.49, 33.22], [-1.9, 4.58, 33.24], [-1.17, 2.5, 31.9], [-2.64, 0.39, 31.93], [-1.92, 4.61, 30.64], [-3.42, 2.47, 30.6], [-2.57, 0.42, 29.29], [-1.19, 2.5, 29.3], [-4.89, 0.34, 40.88], [-6.32, 4.63, 40.88], [-5.61, 2.48, 39.76], [-4.12, 4.59, 39.74], [-6.35, 4.58, 38.4], [-4.86, 0.39, 38.4], [-4.12, 4.58, 37.12], [-5.6, 2.48, 37.13], [-4.86, 0.38, 35.84], [-6.35, 4.58, 35.84], [-5.61, 2.48, 34.53], [-4.12, 4.58, 34.53], [-6.35, 4.57, 33.24], [-4.87, 0.39, 33.24], [-4.13, 4.59, 31.95], [-5.61, 2.48, 31.9], [-4.84, 0.4, 30.62], [-6.36, 4.54, 30.63], [-5.66, 2.43, 29.21], [-4.12, 4.59, 29.42]], "largest_force_eV_per_A": 0.014}, "notes_on_the_results": {"warnings": ["Alone, the slab of HfPdSn has states deep in its gap, as a face that isn't fully reconstructed does. Its bare levels, the dipole and the work may therefore be far from a real surface's, and so may the line-up where the crystals hardly bond."]}, "run_times": ["structure search with the learned potential PET-MAD and D3 (120 atoms): 214 s on 16 vCPUs (AMD EPYC).", "r²SCAN+rVV10 potentials and edges of a bulk crystal in our DFT code (3 atoms): 12 s on 16 vCPUs (Intel Xeon).", "HSE06 band edges of a bulk crystal in our DFT code (3 atoms): 8 s on 16 vCPUs (AMD EPYC).", "r²SCAN+rVV10 relaxation of a slab in our DFT code, 5 runs (60 to 120 atoms): 72 to 714 s each on 16 vCPUs (AMD EPYC, Intel Xeon).", "r²SCAN+rVV10 single point of a slab in our DFT code, 2 runs (120 atoms): 234 to 256 s each on 60 vCPUs (AMD EPYC).", "r²SCAN+rVV10 single point of a slab in our DFT code, 3 runs (60 atoms): 136 to 316 s each on 16 vCPUs (Intel Xeon)."]}